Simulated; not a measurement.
{"material": "C2/m Pt₃Si(10-1) on Fd-3m Ge(110)", "family": "metals on semiconductors and insulators", "design": {"substrate": "Ge", "film": "Pt3Si", "fit": 1}, "method": "One abrupt interface between two stoichiometric slabs in vacuum, at 0 K, with the film strained to the substrate. Indices are on the axes of each space group's standard setting. Each crystal was relaxed beforehand in r²SCAN+rVV10 in VASP. The learned potential PET-MAD ranked its faces and endings, and with D3 chose the arrangement, and but for magnetic metals and some other magnets set the film's thinning and inner displacements and each slab's far face, which DFT holds as they are. r²SCAN+rVV10 in our DFT code (PAW, 480 eV, dipole correction) relaxed up to 6 Å on each side of the interface, and the same atoms of each slab alone, for up to three pairs of endings. The values are those of the pair with the highest work of separation less the cost of its two cuts, which is the potential's less what the bare slabs gain in DFT. Band edges are those of the unstrained bulk crystals in HSE06, plus any spin–orbit shift from r²SCAN in VASP, lined up by the atoms' potentials in each slab's middle, and followed to the interface along any field there.", "check_against_measurements": {"summary": "The barriers were compared with published measurements on 249 pairs, whatever face was measured and with a pair's two barriers related by its measured gap, and were 0.45 eV off for electrons and 0.53 for holes (root mean square), with the largest misses on wide gaps. Their differences between two substrates under one metal beat predicting none, though for electrons only narrowly without the gaps of over 5 eV, but those between two metals on one substrate didn't: they were 0.44 eV off against 0.38, though 70% of those measured at 0.2 eV or more had the right sign. The works were compared with those of 62 pairs, mostly from liquid drops on ceramics or glass and then raised by 28% (the median by which the solid metals' calculated surface energies exceed their liquids' measured surface tensions), and were 0.76 J/m² too high on average, most of all on nitrides, SiC and diamond, and their differences were worse than predicting none (1.04 against 0.54 J/m²). The dipole is unchecked. Where two metals' barriers were calculated to differ by 0.65 eV or more, the measured difference was typically a third of that, so a ranking of metals is the calculation's, and may not hold in real contacts. The 25 electron barriers that were calculated at 0.6 eV or less, with 1.5 eV or more for holes, were 0.5 eV too low on average. About a fifth of the library was added after this comparison: most of its magnets, ordered alloys and semimetals, every crystal of over 24 atoms, and those with Pr, Nd or a noble gas. Eleven electron barriers with those metals, seven of them Cr's, were then 0.77 eV off, or 0.43 without Cr on BN, which was 2.2 eV too low. Three more were stopped unfinished.", "properties": {"electron barrier": {"bar": "missed, with an error in a change of substrate of 0.63 eV, against a bar of 0.40 and 1.31 for predicting no change", "least_change_taken_as_resolved": "0.65 eV"}, "hole barrier": {"bar": "missed, with an error in a change of substrate of 0.80 eV, against a bar of 0.40 and 1.71 for predicting no change", "least_change_taken_as_resolved": "0.8 eV"}}, "failed": {"a barrier's change between two metals on one substrate": "an error of 0.44 eV, against a bar of 0.40 and 0.38 for predicting no change", "work of separation": "an error in a change of 1.04 J/m², against a bar of 0.45 and 0.54 for predicting no change"}}, "known_limit": "Against measurements of liquid metals on crystals with a gap, this method's works of separation did worse than predicting no change. They are those of ideal, clean faces, and can be many times the measured ones, above all on diamond, SiC and nitrides. Our DFT code often warns that a k-mesh, which is shifted off Γ, lacks the crystal's symmetry. For 107 bulk crystals with that warning, the HSE06 gaps were within 0.1 eV of VASP's. Its effect on the slabs is untested.", "warnings": ["Nothing tests how far the two crystals would react in time, or whether this interface could be grown. Other faces, endings or oxygen contents can give very different values."], "caution": "Some of these results are doubtful; see the notes after them.", "substrate": {"formula": "Ge", "space_group": "Fd-3m", "lattice_lengths_A": [5.658, 5.658, 5.658], "face": "(110)", "cells_in_the_ending": 1, "outer_planes_before_relaxing": "Ge₂, Ge₂ at 2.0 Å", "hse06_gap_eV": 0.67, "r2scan_rvv10_gap_without_spin_orbit_coupling_eV": 0.44, "spin_orbit_coupling_included": true, "bare_ionisation_energy_eV": 4.77, "bare_electron_affinity_eV": 4.1}, "film": {"formula": "Pt3Si", "space_group": "C2/m", "lattice_lengths_A": [7.682, 7.844, 5.382], "face": "(10-1)", "cells_in_the_ending": 1, "outer_planes_before_relaxing": "Si, Pt at 0.3 Å, Pt₄ at 1.1 Å, Pt at 1.9 Å", "on_the_relaxed_bare_face": "each element's outermost atom lies at a depth of 0.0 Å for Si and 0.3 Å for Pt", "note": "The lattice lengths are the unstrained crystal's, and the bare levels the strained film's.", "bare_work_function_eV": 5.28}, "fit": "1 cell of Pt₃Si(10-1) on 2 of Ge(110), with [101] along [001], in 45.3 Å² and 88 atoms; the film is strained by +2.0% and +0.7% in the plane and −0.8% along its normal", "values": {"electron_barrier_eV": 0.51, "hole_barrier_eV": 0.16, "work_of_separation_J_per_m2": 2.59, "shortest_distance_across_A": 2.4, "interface_dipole_eV": 0.67}, "standard_errors": {}, "definitions": {"electron_barrier_eV": "The substrate's conduction edge less the Fermi level.", "hole_barrier_eV": "The Fermi level less the substrate's valence edge.", "work_of_separation_J_per_m2": "The energy to part the interface into two relaxed slabs, with the film still strained.", "shortest_distance_across_A": "The shortest distance between an atom of the substrate and one of the film.", "interface_dipole_eV": "How far joining raises the film's levels against the substrate's, from where a common vacuum level puts them."}, "search": ["the learned potential PET-MAD, with D3's dispersion, relaxed 32 placings, and has a work of separation of 2.68 J/m² for this one", "Ge ends, before relaxing and in one cell of its face, in Ge₂, Ge₂ at 2.0 Å", "Pt₃Si ends, before relaxing and in one cell of its face, in Si, Pt at 0.3 Å, Pt₄ at 1.1 Å, Pt at 1.9 Å", "the far face of Ge, away from the interface, is capped with hydrogen, which the count of atoms includes"], "other_endings": [], "bonding": "shortest distance across 2.40 Å (Si–Ge, the film's atom first); contacts within 1.17 times their covalent radii and 0.7 Å of both atoms' shortest: Si–Ge 2.2 per nm² at 2.40 Å, Pt–Ge 26.5 per nm² at 2.46–2.94 Å", "structure": {"cell_A": [[0.0, 5.658, 0.0], [-8.002, 0.0, 0.0], [0.0, 0.0, 48.0]], "symbols": "Ge Ge Ge Ge Ge Ge Ge Ge Ge Ge Ge Ge Ge Ge Ge Ge Ge Ge Ge Ge Ge Ge H H Ge Ge Ge Ge Ge Ge Ge Ge Ge Ge Ge Ge Ge Ge Ge Ge Ge Ge Ge Ge Ge Ge H H Si Pt Pt Pt Pt Pt Pt Si Si Pt Pt Pt Pt Pt Pt Si Si Pt Pt Pt Pt Pt Pt Si Si Pt Pt Pt Pt Pt Pt Si Si Pt Pt Pt Pt Pt Pt Si", "substrate_atoms": 48, "positions_from_the_learned_potential_A": [[-2.0, 4.23, 7.76], [-4.0, 2.85, 7.76], [-4.0, 1.42, 9.73], [-2.0, 0.0, 9.73], [-2.0, 4.25, 11.73], [-4.0, 2.83, 11.73], [-4.0, 1.41, 13.73], [-2.0, 5.66, 13.73], [-2.0, 4.24, 15.74], [-4.0, 2.83, 15.74], [-4.0, 1.41, 17.74], [-2.0, 0.0, 17.74], [-2.0, 4.24, 19.74], [-4.0, 2.83, 19.74], [-4.0, 1.41, 21.74], [-2.0, 5.66, 21.74], [-1.99, 4.23, 23.72], [-4.0, 2.84, 23.72], [-4.0, 1.42, 25.71], [-1.97, 0.03, 25.67], [-1.96, 4.44, 27.77], [-4.0, 3.02, 27.59], [-2.0, 5.14, 6.51], [-3.99, 1.94, 6.52], [-6.0, 4.23, 7.76], [-8.0, 2.85, 7.76], [-8.0, 1.42, 9.73], [-6.0, 0.0, 9.73], [-6.0, 4.25, 11.73], [-8.0, 2.83, 11.73], [0.0, 1.41, 13.73], [-6.0, 5.66, 13.73], [-6.0, 4.24, 15.74], [0.0, 2.83, 15.74], [0.0, 1.41, 17.74], [-6.0, 0.0, 17.74], [-6.0, 4.24, 19.74], [0.0, 2.83, 19.74], [0.0, 1.41, 21.74], [-6.0, 5.66, 21.74], [-6.01, 4.23, 23.72], [-0.0, 2.81, 23.81], [-8.0, 1.43, 25.9], [-6.03, 0.03, 25.67], [-6.04, 4.43, 27.76], [-7.99, 1.47, 28.51], [-6.0, 5.14, 6.51], [-7.99, 1.94, 6.52], [-3.96, 4.36, 41.49], [-7.96, 1.45, 41.16], [-2.45, 2.73, 40.65], [-5.47, 2.73, 40.65], [-5.79, 5.58, 40.68], [-2.13, 5.57, 40.68], [-7.96, 3.97, 39.83], [-3.96, 1.14, 39.69], [-7.96, 1.67, 38.96], [-3.96, 4.42, 38.74], [-6.51, 5.65, 37.99], [-1.41, 5.65, 37.99], [-1.8, 2.84, 37.96], [-6.12, 2.84, 37.96], [-3.96, 1.21, 37.31], [-7.96, 4.05, 36.93], [-3.96, 4.48, 36.42], [-7.96, 1.64, 36.09], [-2.5, 2.9, 35.33], [-5.42, 2.85, 35.33], [-5.77, 0.03, 35.34], [-2.15, 0.07, 35.33], [-7.97, 4.11, 34.58], [-3.96, 1.26, 34.29], [-7.96, 1.69, 33.74], [-3.96, 4.54, 33.43], [-6.49, 0.08, 32.63], [-1.43, 0.09, 32.64], [-1.79, 2.94, 32.71], [-6.13, 2.93, 32.71], [-3.95, 1.29, 31.91], [-7.97, 4.16, 31.58], [-4.01, 4.69, 31.08], [-7.96, 1.8, 31.0], [-2.56, 3.09, 30.09], [-5.42, 3.06, 30.08], [-6.01, 0.25, 29.73], [-1.94, 0.27, 29.73], [-8.0, 3.87, 29.12], [-3.98, 1.25, 29.26]], "relaxed_positions_A": [[-2.0, 4.23, 7.76], [-4.0, 2.85, 7.76], [-4.0, 1.42, 9.73], [-2.0, 0.0, 9.73], [-2.0, 4.25, 11.73], [-4.0, 2.83, 11.73], [-4.0, 1.41, 13.73], [-2.0, 5.66, 13.73], [-2.0, 4.24, 15.74], [-4.0, 2.83, 15.74], [-4.0, 1.41, 17.74], [-2.0, 0.0, 17.74], [-2.0, 4.24, 19.74], [-4.0, 2.83, 19.74], [-4.0, 1.41, 21.74], [-2.0, 5.66, 21.74], [-1.99, 4.24, 23.72], [-4.0, 2.84, 23.7], [-3.99, 1.4, 25.66], [-1.96, 0.03, 25.68], [-1.96, 4.45, 27.78], [-3.99, 3.02, 27.52], [-2.0, 5.14, 6.51], [-3.99, 1.94, 6.52], [-6.0, 4.23, 7.76], [-8.0, 2.85, 7.76], [-8.0, 1.42, 9.73], [-6.0, 0.0, 9.73], [-6.0, 4.25, 11.73], [-8.0, 2.83, 11.73], [0.0, 1.41, 13.73], [-6.0, 5.66, 13.73], [-6.0, 4.24, 15.74], [0.0, 2.83, 15.74], [0.0, 1.41, 17.74], [-6.0, 0.0, 17.74], [-6.0, 4.24, 19.74], [0.0, 2.83, 19.74], [0.0, 1.41, 21.74], [-6.0, 5.66, 21.74], [-6.0, 4.24, 23.72], [0.0, 2.83, 23.8], [-7.99, 1.44, 25.88], [-6.03, 0.03, 25.68], [-6.02, 4.45, 27.78], [-7.99, 1.48, 28.5], [-6.0, 5.14, 6.51], [-7.99, 1.94, 6.52], [-3.97, 4.32, 41.47], [-7.98, 1.41, 41.14], [-2.46, 2.69, 40.64], [-5.48, 2.69, 40.64], [-5.8, 5.54, 40.67], [-2.15, 5.53, 40.67], [-7.98, 3.93, 39.82], [-3.97, 1.1, 39.67], [-7.98, 1.63, 38.94], [-3.97, 4.38, 38.73], [-6.52, 5.61, 37.98], [-1.42, 5.61, 37.97], [-1.81, 2.8, 37.94], [-6.14, 2.8, 37.95], [-3.98, 1.17, 37.29], [-7.97, 4.01, 36.91], [-3.97, 4.44, 36.4], [-7.98, 1.61, 36.08], [-2.52, 2.86, 35.32], [-5.43, 2.82, 35.32], [-5.78, -0.01, 35.32], [-2.17, 0.03, 35.32], [-7.98, 4.07, 34.56], [-3.97, 1.22, 34.28], [-7.98, 1.68, 33.73], [-3.97, 4.51, 33.43], [-6.5, 0.06, 32.63], [-1.45, 0.07, 32.63], [-1.82, 2.92, 32.7], [-6.13, 2.92, 32.7], [-3.97, 1.32, 31.9], [-7.98, 4.14, 31.59], [-3.99, 4.73, 31.1], [-7.98, 1.78, 31.0], [-2.57, 3.12, 30.09], [-5.41, 3.12, 30.09], [-5.99, 0.29, 29.75], [-1.98, 0.29, 29.75], [-7.99, 3.86, 29.13], [-3.98, 1.3, 29.2]], "largest_force_eV_per_A": 0.01}, "notes_on_the_results": {"warnings": ["Alone, the slab of Ge has states deep in its gap, as a face that isn't fully reconstructed does. Its bare levels, the dipole and the work may therefore be far from a real surface's, and so may the line-up where the crystals hardly bond.", "The joined cell has rearranged, moving an atom of Ge in Ge by 1.6 Å, and another search could end elsewhere.", "The crystals have begun to react or mix, and the values include that. These atoms have lost at least half of their shortest bonds to their own crystal, and are bonded to the other: 1 Ge of Ge (from Ge to Pt)."]}, "run_times": ["structure search with the learned potential PET-MAD and D3 (88 atoms): 143 s on 16 vCPUs (AMD EPYC).", "r²SCAN+rVV10 potentials and edges of a bulk crystal in our DFT code (2 atoms): 3 s on 16 vCPUs (AMD EPYC).", "HSE06 band edges of a bulk crystal in our DFT code (2 atoms): 4 s on 16 vCPUs (AMD EPYC).", "r²SCAN+rVV10 relaxation of a slab in our DFT code, 3 runs (40 to 88 atoms): 97 to 329 s each on 16 vCPUs (Intel Xeon).", "r²SCAN+rVV10 single point of a slab in our DFT code, 3 runs (40 to 88 atoms): 39 to 332 s each on 16 vCPUs (AMD EPYC, Intel Xeon)."]}